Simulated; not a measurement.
{"title": "Diffusion of Ru through NbSi₂, as an interstitial", "series": ["Guests in NbSi₂, between the sites", "Ru in silicides, between the sites"], "method": "Plane-wave PAW DFT in our DFT code, in a neutral periodic cell of the ideal crystal, of fixed size, at 0 K, with no zero-point energy or spin–orbit coupling. The learned potential PET-OMat-S 1.0 proposed starting structures, and gives none of the values. r²SCAN relaxed them with quicker settings: a 2×2×2 k-mesh, a smearing of 0.2 eV, coarser grids, larger cores for a host's late metals, and plane waves that fade out around 390 eV. r²SCAN's energies are single points at those structures, on a 5×5×5 mesh (interpolated from a coarser one) with that cutoff at 450 eV and a search for lower electronic and magnetic states, and are extrapolated from a smearing of 0.1 eV to none. PBEsol, RPBE and optB86b-vdW gave single points on the coarse mesh, with spin only where r²SCAN has moments and with those structures stretched to each one's own lattice, and take r²SCAN's correction for the mesh.", "search": "The potential found 10 forms and tried 50 paths between them. r²SCAN then made 12 relaxations, screened the saddles that could matter by single points, and made 4 climbing-image elastic bands, from bent starts. No saddle's vibrations were calculated. The search lets the guest push out a host atom that stays near, but adds no other defect to the ideal crystal. This is diffusion through the perfect lattice, while in a real film grain boundaries are often much faster.", "definitions": "The migration barrier is the highest saddle of the lowest path found on which the guest can travel without end, over the defect's lowest form. The highest saddle over the guest's own element is the solution energy plus the barrier. The guest comes from hexagonal close-packed Ru. A relaxation volume is by how much the defect would swell the crystal at a fixed shape (which the bulk modulus also assumes), and directions are on the conventional cell's three axes.", "known_errors": "Interstitials' barriers in compounds haven't been checked against measurements. In tests, a final mesh 1.6 times as dense moved 9 barriers by 0.01 eV on average (0.4% of their size, and 0.03 eV at most), and 21 vacancies' formation energies by 0.03 eV on average (1.4% of their size, and 0.13 eV at most). Cells of twice the size moved 14 barriers by 0.09 eV on average (3.0% of their size, and 0.39 eV at most), and 12 vacancies' formation energies by 0.07 eV on average (2.3% of their size, and 0.29 eV at most). VASP in our DFT code's place moved 7 barriers by 0.01 eV on average (0.3% of their size, and 0.02 eV at most), and 4 vacancies' formation energies by 0.01 eV on average (0.3% of their size, and 0.02 eV at most). The search can miss a lower path or form. Of 53 routes that a test searched again, twice as hard and with other potentials, 4 ended with a saddle or a resting form over 0.1 eV lower, and 2 with one that much higher, by up to 23% of the barrier. ", "host": {"name": "NbSi₂", "structure": "CrSi₂ type", "space_group": "P6_222 (180)", "r²SCAN lattice constants, Å": [4.795, 4.795, 6.582], "r²SCAN bulk modulus, GPa": 185, "supercell": "162 sites, at least 13.16 Å from their images", "formation energy, eV per atom": {"r²SCAN": -0.54, "PBEsol": -0.66, "RPBE": -0.53, "optB86b-vdW": -0.53}, "r²SCAN mean Bader charges, e": {"Nb": 0.9, "Si": -0.45}, "r²SCAN chemical potentials, in eV from the pure elements'": {"Nb-rich": {"Nb": 0.0, "Si": -0.8}, "Si-rich": {"Nb": -1.61, "Si": 0.0}}}, "values": {"migration barrier, eV": {"r²SCAN": 1.71, "PBEsol": 1.73, "RPBE": 1.72, "optB86b-vdW": 1.75}, "solution energy, eV": {"r²SCAN": 2.43, "PBEsol": 2.64, "RPBE": 2.37, "optB86b-vdW": 2.43}, "highest saddle over the guest's own element, eV": {"r²SCAN": 4.14, "PBEsol": 4.37, "RPBE": 4.08, "optB86b-vdW": 4.19}, "directions": "That barrier is for travel along [0 0 1] or any equivalent.", "migration barrier in all three dimensions, eV": {"r²SCAN": 1.89, "PBEsol": 1.8, "RPBE": 1.81, "optB86b-vdW": 1.84}, "agreement": "r²SCAN, PBEsol, RPBE and optB86b-vdW put the migration barrier from 1.71 to 1.75 eV, a spread of 2% of r²SCAN's value."}, "rates": {"about": "Each is log₁₀ of a rate in s⁻¹, as ν exp(−E/kT) with that functional's energy. ν is 2.8 THz, the frequency in a sine-shaped well of the limiting hop's r²SCAN height, length and mass. That leaves out the entropy and the number of equivalent hops, which can add two or more decades, and an error of 0.1 eV is 0.75 decades at 400 °C.", "one interstitial's passages over the highest saddle": {"100 °C": {"r²SCAN": -10.7, "PBEsol": -10.9, "RPBE": -10.7, "optB86b-vdW": -11.2}, "400 °C": {"r²SCAN": -0.4, "PBEsol": -0.5, "RPBE": -0.4, "optB86b-vdW": -0.7}, "800 °C": {"r²SCAN": 4.4, "PBEsol": 4.3, "RPBE": 4.4, "optB86b-vdW": 4.2}}}, "the lowest form, in r²SCAN": {"form": "The guest lies off the sites, 1.79 Å from the nearest.", "guest's nearest atoms' distances, Å": {"Si": [2.21, 2.21, 2.21, 2.21], "Nb": [2.73, 2.73, 2.73, 2.73]}, "guest's Bader charge, e": -2.36, "guest's Bader volume, Å³": 19.3, "guest's moment, μB": 0.0, "relaxation volume, Å³": 21.2, "atoms around the guest (x y z from it, Å)": "Si 1.56 0.81 -1.33; Si -1.56 -0.81 -1.33; Si -1.56 0.81 1.33; Si 1.56 -0.81 1.33; Nb -1.28 2.15 -1.09; Nb 1.28 -2.15 -1.09; Nb 1.28 2.15 1.10; Nb -1.28 -2.15 1.10; Nb 0.00 0.00 -3.24; Nb 0.00 0.00 3.24"}, "the highest saddle, in r²SCAN": {"on a hop in which": "the guest moves 2.18 Å", "guest's nearest atoms' distances, Å": {"Si": [2.19, 2.21, 2.47, 2.59, 2.66, 2.81], "Nb": [2.49, 2.73]}, "guest's Bader charge, e": -1.35, "guest's Bader volume, Å³": 17.6, "guest's moment, μB": 0.0, "relaxation volume, Å³": 19.9, "atoms around the guest (x y z from it, Å)": "Si 0.78 2.03 -0.28; Si 0.84 -1.98 0.50; Si -1.13 -0.63 -2.10; Nb -2.49 0.03 0.09; Si -1.09 0.67 2.25; Si 1.41 0.57 -2.18; Nb 2.72 0.02 0.10; Si 1.39 -0.53 2.38; Nb -1.07 2.09 -2.09; Nb -1.06 -2.03 2.25; Nb 1.40 -2.06 -2.06; Nb 1.39 2.10 2.25"}, "path": {"about": "Energies here are r²SCAN's with the quicker settings, over form A, which is the lowest with the final ones. These hops can be repeated without end, and each round advances the guest by 2.19 Å along [0 0 1] on average.", "forms": {"A": {"energy, eV": 0.0, "form": "The guest lies off the sites, 1.79 Å from the nearest."}, "B": {"energy, eV": 0.96, "form": "The guest lies off the sites, 1.71 Å from the nearest."}}, "hops": [{"from": "B", "to": "B", "in which": "the guest moves 2.18 Å", "top, eV": 1.73}]}, "run_times": ["r²SCAN relaxation of the perfect supercell, in our DFT code (162 atoms): 75 s on 16 vCPUs (AMD EPYC).", "r²SCAN single points at the full cutoff, on the fine mesh with a search for lower electronic states, and on the coarse mesh, in our DFT code, 4 runs (162 to 163 atoms): 38 to 43 s each on one H100.", "single points in PBEsol, RPBE, optB86b-vdW, in our DFT code, 2 runs (162 to 163 atoms): 16 to 26 s each on one H100.", "relaxations of a reference crystal or molecule in each functional, in our DFT code, 8 runs (1 to 9 atoms): 4 to 49 s each on 8 vCPUs (AMD EPYC, AMD EPYC 9755).", "a search for forms and paths with the learned potential PET-OMat-S 1.0, which only proposes structures (163 atoms): 1,487 s on 8 vCPUs (AMD EPYC).", "a stretch of the search for the lowest path, which is many r²SCAN relaxations and elastic bands, in our DFT code (163 atoms): 218 s on one H100."]}